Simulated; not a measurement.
{"formula": "BaCu2F7", "space_group": "C2/c", "property": "orbital make-up of the electronic states", "method": {"name": "r²SCAN, with Löwdin's projections of the states", "program": "our DFT code", "known_error": "In our tests on 61 crystals, our DFT code and VASP agreed within 0.05 eV on a centre and 1 point on a share nine times in ten, but another choice of orbitals often changes a share by 10 to 60% of itself, and typically moves a centre by 0.1 eV, or by 0.3 for an early metal's d and 0.7 for a metal's p."}, "notes": ["Our DFT code projects the states on free atoms' orbitals, made orthogonal by Löwdin's method, and our own script averages over energy, so counts and shares are approximate.", "A shell's centre is the mean energy of the middle 80% of its filled states, over all its element's atoms, and its marks are the means around their 10% and 90% points. Its count includes its share of the bonds, so a formally empty shell has one too.", "What a shell has below the lowest energy that is counted, as in the 2s bands of N, O and F, is left out, so its count can be short.", "Energies are from the Fermi level, and states are counted down to −12 eV, or −17 for Ba 5p. A shell may have gaps between its marks, so its centre is a mean and needn't be a level. Weight in a distant band can pull a mark far out, and the centre too.", "Densities of states are of both spins, and are converged to about 5%, except beside narrow peaks and in dips. Those at the Fermi level are averaged over about 0.1 eV, so beside a steep edge they take in its tail.", "The rest of the states lies in shells that aren't named, such as most elements' outer s, or in no orbital, as between the atoms. Most metals' empty p shells aren't projected on, so their neighbours' counts and shares take in part of that weight.", "The empty d shell of Ba is projected on for the shares, and not for the counts.", "The d shell of Ba is wide enough to take in part of the neighbours' states, so its weight at the Fermi level can be too high.", "These states are calculated without spin–orbit coupling, which would split Ba 5p.", "The remaining notes are on the crystal's structure and ground state.", "Without a U, r²SCAN can turn an insulating oxide or halide with moments into a metal.", "r²SCAN can give a metal moments that are too large, or that the real one lacks, and can choose the wrong order."], "structure": {"cell": {"a": 10.549, "b": 9.834, "c": 5.563, "beta": 118.2}, "sites": [["Ba", "4e", 0, 0.186, 0.25], ["Cu", "8f", 0.1881, 0.3912, 0.879], ["F", "4e", 0, 0.6868, 0.25], ["F", "8f", 0.1289, 0.044, 0.0097], ["F", "8f", 0.1294, 0.45, 0.506], ["F", "8f", 0.2485, 0.2174, 0.7735]], "relaxed_in": "r²SCAN", "starting_structure": "a guess, made by putting other elements into another crystal's structure, and relaxing or resizing it with learned potentials"}, "values": {"filled_shells": {"Ba 5p": {"electrons_per_atom": 6.0, "centre_eV": -10.51, "lower_mark_eV": -10.6, "upper_mark_eV": -9.5}, "Cu 3d": {"electrons_per_atom": 8.9, "centre_eV": -3.53, "lower_mark_eV": -6.0, "upper_mark_eV": -1.6}, "F 2p": {"electrons_per_atom": 5.7, "centre_eV": -3.87, "lower_mark_eV": -6.0, "upper_mark_eV": -2.0}}, "states_at_the_fermi_level_per_eV_per_atom": 0.13, "mean_states_per_eV_per_atom_in_ranges_from_the_fermi_level": {"−1.5 to 0 eV": 0.14, "−0.3 to 0 eV": 0.22, "0 to 0.3 eV": 0.2, "0 to 1.5 eV": 0.2}, "shares_at_the_fermi_level_percent": {"Cu 3d": 67, "F 2p": 30, "the rest": 3}, "states_at_the_fermi_level_per_eV_per_atom_of_its_element": {"Ba 5d": 0.004, "Cu 3d": 0.43, "F 2p": 0.056}}, "ground_state": {"method": "r²SCAN", "program": "our DFT code", "energy_above_hull_meV_per_atom": 0, "magnetic_order": "antiferromagnetic"}, "notes_on_the_results": {"notes": ["Within 1.5 eV of the Fermi level the density of states, per eV and atom and averaged over about 0.1 eV, is highest (0.66) at +0.95 eV. It stays above half of that from +0.78 to +1.08 eV. Within 1.5 eV of the Fermi level it is lowest (0.000) at the upper end of that range."]}, "run_times": {"this_property": ["Our DFT code, r²SCAN single point with density of states, 2 runs (40 atoms, 112 k-points, 588-point k-mesh for the density of states, spin-polarised): 6.1 to 9.0 min each on 16 vCPUs (AMD EPYC).", "Of these, the runs added for the analysis of the shells (methods run: r²SCAN) used 2.4 vCPU-hours.", "Of these, the runs added for the analysis of the Fermi level (methods run: r²SCAN) used 98 vCPU-minutes.", "A calculation may also rest on runs that weren't added for it."]}}